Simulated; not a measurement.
{"formula": "CeCm5N6", "space_group": "C2/m", "property": "Bader charges", "method": {"name": "r²SCAN, with Bader's analysis of the density", "program": "our DFT code", "known_error": "In our tests on over 100 crystals, our DFT code's and VASP's mean charges of an element differed by 0.01 e in the median, and by about 0.3 e at most, in perchlorates, where our DFT code's match a calculation with all the electrons."}, "notes": ["A Bader charge is not an oxidation state: in a salt it's usually smaller, and in an alloy it also counts how the atoms share the space.", "Our own script averages the atoms' charges, and gives any maximum of the density on a bond between two like atoms of a non-metal or metalloid to those atoms.", "Electrons between the atoms, as in an electride, count as an atom's unless the density has a maximum there.", "The values leave out spin–orbit coupling.", "The remaining notes are on the crystal's structure and ground state.", "Nearly all the compounds of Cm from which the hull is built are copies of like elements' compounds, so a missing competing phase is likelier than usual.", "r²SCAN leaves the 4f electron of trivalent Ce at the Fermi level, which can make an insulator a metal. A partly filled 4f shell has several states in r²SCAN, and a calculation can end in one that is up to 0.1 eV per atom above the lowest.", "r²SCAN can choose the wrong magnetic order in a metal."], "values": {"mean_charges_e": {"Ce": 1.88, "Cm": 1.72, "N": -1.74}, "mean_basin_volumes_Å3": {"Ce": 17.0, "Cm": 17.8, "N": 14.2}}, "structure": {"cell": {"a": 6.161, "b": 10.67, "c": 6.171, "beta": 109.43}, "sites": [["Ce", "2a", 0, 0, 0], ["Cm", "2d", 0, 0.5, 0.5], ["Cm", "4g", 0, 0.3335, 0], ["Cm", "4h", 0, 0.167, 0.5], ["N", "4i", 0.2452, 0, 0.7535], ["N", "8j", 0.2461, 0.1637, 0.2471]], "relaxed_in": "r²SCAN", "starting_structure": "a guess, made by putting other elements into another crystal's structure, with its cell estimated from like compounds, by learned potentials and a fit to DFT's volumes"}, "ground_state": {"method": "r²SCAN", "program": "our DFT code", "energy_above_hull_meV_per_atom": 0, "magnetic_order": "antiferromagnetic"}, "run_times": {"this_property": ["Our DFT code, r²SCAN single point with Bader charges (24 atoms, 256 k-points, spin-polarised): 11 min on 16 vCPUs (Intel Xeon)."]}}